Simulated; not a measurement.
{"formula": "FrCOF3", "space_group": "P2_1/c", "property": "orbital make-up of the electronic states", "method": {"name": "r²SCAN, with Löwdin's projections of the states", "program": "our DFT code", "known_error": "In our tests on 61 crystals, our DFT code and VASP agreed within 0.05 eV on a centre and 1 point on a share nine times in ten, but another choice of orbitals often changes a share by 10 to 60% of itself, and typically moves a centre by 0.1 eV, or by 0.3 for an early metal's d and 0.7 for a metal's p."}, "notes": ["Our DFT code projects the states on free atoms' orbitals, made orthogonal by Löwdin's method, and our own script averages over energy, so counts and shares are approximate.", "A shell's centre is the mean energy of the middle 80% of its filled states, over all its element's atoms, and its marks are the means around their 10% and 90% points. Its count includes its share of the bonds, so a formally empty shell has one too.", "What a shell has below the lowest energy that is counted, as in the 2s bands of N, O and F, is left out, so its count can be short.", "Energies are from the valence-band top, and states are counted down to −12 eV. A shell may have gaps between its marks, so its centre is a mean and needn't be a level. Weight in a distant band can pull a mark far out, and the centre too.", "The shares of the highest filled and the lowest empty state are means over any states that are degenerate with them. Those within 0.3 eV can differ, since a flatter band nearby can outweigh that state.", "The values leave out spin–orbit coupling.", "The remaining notes are on the crystal's structure and ground state.", "Nearly all the compounds of Fr from which the hull is built are copies of like elements' compounds, so a missing competing phase is likelier than usual.", "The gap of a halide in r²SCAN is typically 25 to 35% too narrow, by our tests."], "caution": "Some of these results are doubtful; see the notes after them.", "structure": {"cell": {"a": 6.024, "b": 7.942, "c": 9.726, "beta": 90.62}, "sites": [["Fr", "4e", 0.2279, 0.1556, 0.1849], ["C", "4e", 0.2405, 0.7095, 0.0578], ["O", "4e", 0.0727, 0.7078, 0.5785], ["F", "4e", 0.2663, 0.6427, 0.9248], ["F", "4e", 0.2749, 0.567, 0.1424], ["F", "4e", 0.4468, 0.7026, 0.5765]], "relaxed_in": "r²SCAN", "starting_structure": "a guess, made by putting other elements into another crystal's structure, with its cell estimated from like compounds, by learned potentials and a fit to DFT's volumes"}, "values": {"filled_shells": {"C 2p": {"electrons_per_atom": 1.3, "centre_eV": -6.64, "lower_mark_eV": -8.2, "upper_mark_eV": -2.4}, "O 2p": {"electrons_per_atom": 4.8, "centre_eV": -1.41, "lower_mark_eV": -5.7, "upper_mark_eV": 0.0}, "F 2p": {"electrons_per_atom": 5.4, "centre_eV": -3.83, "lower_mark_eV": -7.8, "upper_mark_eV": -1.9}}, "shares_within_0.3_eV_of_the_valence_band_top_percent": {"O 2p": 74, "F 2p": 19, "C 2p": 3, "the rest": 4}, "shares_within_0.3_eV_of_the_conduction_band_bottom_percent": {"F 2p": 2, "C 2p": 1, "the rest": 97}, "shares_of_the_highest_filled_state_percent": {"O 2p": 74, "F 2p": 19, "C 2p": 3, "the rest": 5}, "shares_of_the_lowest_empty_state_percent": {"F 2p": 1, "C 2p": 1, "the rest": 98}}, "ground_state": {"method": "r²SCAN", "program": "our DFT code", "energy_above_hull_meV_per_atom": 0, "magnetic_order": "none"}, "notes_on_the_results": {"notes": ["The rest of the states lies in shells that aren't named, such as most elements' outer s, or in no orbital, as between the atoms. At the conduction-band bottom it is so large that the named shells are a poor description. Most metals' empty p shells aren't projected on, so their neighbours' counts and shares take in part of that weight."]}, "run_times": {"this_property": ["Our DFT code, r²SCAN single point with density of states (24 atoms, 48 k-points, 378-point k-mesh for the density of states): 56 s on 16 vCPUs (Intel Xeon)."]}}